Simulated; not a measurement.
{"material": "Fm-3m NiSi₂(110) on P-1 In₄Sn₃O₁₂(100)", "family": "metals on semiconductors and insulators", "design": {"substrate": "In4Sn3O12", "film": "NiSi2", "fit": 1}, "method": "One abrupt interface between two stoichiometric slabs in vacuum, at 0 K, with the film strained to the substrate. Indices are on the axes of each space group's standard setting. Each crystal was relaxed beforehand in r²SCAN+rVV10 in VASP. The learned potential PET-MAD ranked its faces and endings, and with D3 chose the arrangement, and but for magnetic metals and some other magnets set the film's thinning and inner displacements and each slab's far face, which DFT holds as they are. r²SCAN+rVV10 in our DFT code (PAW, 480 eV, dipole correction) relaxed up to 6 Å on each side of the interface, and the same atoms of each slab alone, for up to three pairs of endings. The values are those of the pair with the highest work of separation less the cost of its two cuts, which is the potential's less what the bare slabs gain in DFT. Band edges are those of the unstrained bulk crystals in HSE06, plus any spin–orbit shift from r²SCAN in VASP, lined up by the atoms' potentials in each slab's middle, and followed to the interface along any field there.", "check_against_measurements": {"summary": "The barriers were compared with published measurements on 249 pairs, whatever face was measured and with a pair's two barriers related by its measured gap, and were 0.45 eV off for electrons and 0.53 for holes (root mean square), with the largest misses on wide gaps. Their differences between two substrates under one metal beat predicting none, though for electrons only narrowly without the gaps of over 5 eV, but those between two metals on one substrate didn't: they were 0.44 eV off against 0.38, though 70% of those measured at 0.2 eV or more had the right sign. The works were compared with those of 62 pairs, mostly from liquid drops on ceramics or glass and then raised by 28% (the median by which the solid metals' calculated surface energies exceed their liquids' measured surface tensions), and were 0.76 J/m² too high on average, most of all on nitrides, SiC and diamond, and their differences were worse than predicting none (1.04 against 0.54 J/m²). The dipole is unchecked. Where two metals' barriers were calculated to differ by 0.65 eV or more, the measured difference was typically a third of that, so a ranking of metals is the calculation's, and may not hold in real contacts. The 25 electron barriers that were calculated at 0.6 eV or less, with 1.5 eV or more for holes, were 0.5 eV too low on average. About a fifth of the library was added after this comparison: most of its magnets, ordered alloys and semimetals, every crystal of over 24 atoms, and those with Pr, Nd or a noble gas. Eleven electron barriers with those metals, seven of them Cr's, were then 0.77 eV off, or 0.43 without Cr on BN, which was 2.2 eV too low. Three more were stopped unfinished.", "properties": {"electron barrier": {"bar": "missed, with an error in a change of substrate of 0.63 eV, against a bar of 0.40 and 1.31 for predicting no change", "least_change_taken_as_resolved": "0.65 eV"}, "hole barrier": {"bar": "missed, with an error in a change of substrate of 0.80 eV, against a bar of 0.40 and 1.71 for predicting no change", "least_change_taken_as_resolved": "0.8 eV"}}, "failed": {"a barrier's change between two metals on one substrate": "an error of 0.44 eV, against a bar of 0.40 and 0.38 for predicting no change", "work of separation": "an error in a change of 1.04 J/m², against a bar of 0.45 and 0.54 for predicting no change"}}, "known_limit": "Against measurements of liquid metals on crystals with a gap, this method's works of separation did worse than predicting no change. They are those of ideal, clean faces, and can be many times the measured ones, above all on diamond, SiC and nitrides.", "warnings": ["Only those faces of In₄Sn₃O₁₂ that have small cells were tried, so it may have one of lower energy.", "In₄Sn₃O₁₂ is an ordered cell, which stands for a crystal whose mixed atoms are usually disordered.", "Nothing tests how far the two crystals would react in time, or whether this interface could be grown. Other faces, endings or oxygen contents can give very different values."], "caution": "Some of these results are doubtful; see the notes after them.", "substrate": {"formula": "In4Sn3O12", "space_group": "P-1", "lattice_lengths_A": [6.178, 6.266, 12.492], "face": "(100)", "cells_in_the_ending": 1, "outer_planes_before_relaxing": "InSnO₄, In₂O₂ at 0.7 Å, SnO₂ at 1.5 Å, InO at 1.9 Å", "on_the_relaxed_bare_face": "each element's outermost atom lies at a depth of 0.0 Å for O, 0.4 Å for In and 0.5 Å for Sn", "hse06_gap_eV": 2.78, "r2scan_rvv10_gap_without_spin_orbit_coupling_eV": 1.78, "spin_orbit_coupling_included": true, "bare_ionisation_energy_eV": 7.98, "bare_electron_affinity_eV": 5.2}, "film": {"formula": "NiSi2", "space_group": "Fm-3m", "lattice_lengths_A": [5.375, 5.375, 5.375], "face": "(110)", "cells_in_the_ending": 1, "outer_planes_before_relaxing": "NiSi₂, NiSi₂ at 1.9 Å", "on_the_relaxed_bare_face": "each element's outermost atom lies at a depth of 0.0 Å for Si and 0.1 Å for Ni", "note": "The lattice lengths are the unstrained crystal's, and the bare levels the strained film's.", "bare_work_function_eV": 4.65}, "fit": "4 cells of NiSi₂(110) on 1 of In₄Sn₃O₁₂(100), with [1-12] along [010], in 77.2 Å² and 236 atoms; the film is strained by −0.7% and −4.8% in the plane and +2.7% along its normal", "values": {"electron_barrier_eV": -0.56, "hole_barrier_eV": 3.34, "work_of_separation_J_per_m2": 1.34, "shortest_distance_across_A": 1.67, "interface_dipole_eV": 0.01}, "standard_errors": {"electron_barrier_eV": 0.56, "hole_barrier_eV": 0.56, "interface_dipole_eV": 0.56}, "definitions": {"electron_barrier_eV": "The substrate's conduction edge less the Fermi level.", "hole_barrier_eV": "The Fermi level less the substrate's valence edge.", "work_of_separation_J_per_m2": "The energy to part the interface into two relaxed slabs, with the film still strained.", "shortest_distance_across_A": "The shortest distance between an atom of the substrate and one of the film.", "interface_dipole_eV": "How far joining raises the film's levels against the substrate's, from where a common vacuum level puts them.", "standard_errors": "Rough allowances for tied endings, a field in a slab, charge in r²SCAN's bands or a semimetal's gap on the k-mesh. They aren't statistical, and leave out the method's own error."}, "search": ["the learned potential PET-MAD, with D3's dispersion, relaxed 32 placings, and has a work of separation of 1.52 J/m² for this one", "In₄Sn₃O₁₂ ends, before relaxing and in one cell of its face, in InSnO₄, In₂O₂ at 0.7 Å, SnO₂ at 1.5 Å, InO at 1.9 Å", "NiSi₂ ends, before relaxing and in one cell of its face, in NiSi₂, NiSi₂ at 1.9 Å"], "other_endings": [], "bonding": "shortest distance across 1.67 Å (Si–O, the film's atom first); contacts within 1.17 times their covalent radii and 0.7 Å of both atoms' shortest: Si–O 5.2 per nm² at 1.67–1.78 Å, Ni–O 1.3 per nm² at 2.13 Å, Ni–Sn 1.3 per nm² at 2.44 Å, Ni–In 1.3 per nm² at 2.58 Å, Si–In 3.9 per nm² at 2.67–2.92 Å", "structure": {"cell_A": [[6.266, 0.0, 0.0], [-2.047, 12.323, 0.0], [0.0, 0.0, 50.4]], "symbols": "O O O O Sn In O O In In O O Sn In O O O O Sn Sn O O O O In Sn O O In In O O In Sn O O O O O O O O Sn In O O In In O O Sn In O O O O Sn Sn O O O O In Sn O O In In O O In Sn O O O O O O O O Sn In O O In In O O Sn In O O O O Sn Sn O O O O In Sn O O In In O O In Sn O O O O O O O O Sn In O O In In O O Sn In O O O O Sn Sn O O O O In Sn O O In In O O In Sn O O O O Ni Si Si Ni Si Si Ni Si Si Ni Si Si Ni Si Si Ni Si Si Ni Si Si Ni Si Si Ni Si Si Ni Si Si Ni Si Si Ni Si Si Ni Si Si Ni Si Si Ni Si Si Ni Si Si Ni Si Si Ni Si Si Ni Si Si Ni Si Si Ni Si Si Ni Si Si Ni Si Si Ni Si Si Ni Si Si Ni Si Si Ni Si Si Ni Si Si", "substrate_atoms": 152, "positions_from_the_learned_potential_A": [[3.67, 9.64, 6.97], [0.95, 8.27, 6.88], [2.18, 2.0, 6.96], [4.71, 3.44, 7.04], [-0.74, 9.04, 7.37], [0.42, 2.89, 7.28], [0.59, 5.06, 7.57], [-0.46, 11.16, 7.52], [3.73, 11.54, 7.89], [4.78, 5.36, 7.9], [4.37, 7.37, 8.13], [5.34, 1.2, 8.27], [3.49, 2.38, 8.4], [2.38, 8.5, 8.39], [3.14, 4.43, 8.91], [2.17, 10.65, 9.0], [-0.28, 9.27, 9.35], [0.87, 2.99, 9.39], [0.28, 11.24, 9.45], [1.27, 5.02, 9.49], [2.75, 0.88, 9.66], [1.62, 7.01, 9.77], [-0.71, 5.52, 10.0], [-1.67, 11.81, 9.96], [-1.08, 7.62, 10.33], [-0.09, 1.5, 10.33], [4.46, 2.65, 10.38], [3.34, 8.74, 10.51], [3.12, 10.68, 11.25], [4.15, 4.54, 11.33], [0.93, 11.01, 11.39], [2.02, 4.93, 11.38], [3.16, 1.24, 11.77], [2.18, 7.42, 11.78], [5.12, 0.47, 11.86], [1.1, 1.91, 11.92], [0.2, 8.1, 11.94], [4.07, 6.65, 11.98], [-1.62, 10.74, 12.87], [2.26, 9.26, 12.94], [3.39, 3.13, 12.96], [-0.63, 4.59, 12.99], [0.26, 9.95, 13.04], [1.32, 3.82, 13.05], [2.5, 0.22, 13.51], [1.54, 6.44, 13.51], [0.35, 0.5, 13.53], [-0.67, 6.66, 13.63], [-0.95, 8.62, 14.29], [-0.01, 2.4, 14.4], [4.53, 3.6, 14.57], [3.45, 9.77, 14.59], [4.11, 5.63, 14.86], [3.18, 11.92, 14.92], [0.84, 10.4, 15.01], [1.84, 4.17, 15.14], [3.28, 0.08, 15.38], [2.22, 6.19, 15.45], [3.66, 2.1, 15.69], [2.61, 8.19, 15.82], [0.27, 6.67, 15.91], [1.39, 0.65, 15.96], [0.0, 8.82, 16.24], [0.97, 2.67, 16.26], [5.51, 3.88, 16.43], [4.4, 9.98, 16.54], [4.12, 11.94, 17.2], [5.15, 5.78, 17.3], [1.92, 12.16, 17.32], [3.0, 6.05, 17.32], [4.18, 2.46, 17.77], [3.2, 8.65, 17.79], [-0.14, 1.69, 17.83], [2.11, 3.15, 17.86], [1.19, 9.34, 17.89], [-1.2, 7.86, 17.96], [-0.62, 11.95, 18.85], [3.26, 10.47, 18.92], [4.39, 4.34, 18.94], [0.37, 5.8, 18.97], [1.25, 11.16, 19.01], [2.32, 5.03, 19.03], [2.53, 7.65, 19.48], [3.5, 1.43, 19.48], [1.34, 1.71, 19.51], [0.33, 7.87, 19.61], [0.05, 9.82, 20.26], [0.99, 3.61, 20.37], [-0.74, 4.81, 20.55], [-1.82, 10.98, 20.57], [5.11, 6.84, 20.84], [-0.04, 0.81, 20.9], [1.84, 11.61, 20.98], [2.84, 5.38, 21.12], [4.28, 1.29, 21.36], [3.21, 7.4, 21.42], [4.65, 3.31, 21.66], [3.61, 9.4, 21.8], [1.27, 7.88, 21.88], [2.39, 1.86, 21.94], [1.0, 10.03, 22.21], [1.97, 3.88, 22.23], [0.24, 5.08, 22.4], [-0.87, 11.19, 22.52], [0.9, 0.83, 23.17], [-0.12, 6.99, 23.27], [4.96, 1.04, 23.29], [3.99, 7.26, 23.29], [5.17, 3.67, 23.75], [4.19, 9.86, 23.77], [0.86, 2.9, 23.81], [3.1, 4.36, 23.84], [2.19, 10.55, 23.86], [-0.2, 9.07, 23.93], [2.44, 0.83, 24.83], [4.26, 11.68, 24.88], [-0.9, 5.55, 24.96], [1.32, 7.01, 25.02], [4.31, 0.04, 24.95], [3.29, 6.23, 24.97], [3.54, 8.87, 25.46], [4.5, 2.68, 25.48], [2.34, 2.92, 25.45], [1.33, 9.08, 25.54], [1.04, 11.01, 26.26], [1.95, 4.77, 26.41], [0.24, 5.98, 26.55], [-0.79, 12.22, 26.48], [-0.12, 8.03, 27.05], [0.95, 2.01, 26.83], [4.89, 0.49, 26.94], [3.7, 6.64, 27.05], [5.27, 2.48, 27.33], [4.21, 8.58, 27.38], [5.33, 4.65, 27.72], [-1.67, 10.6, 27.65], [2.31, 9.05, 27.86], [3.37, 2.98, 27.92], [2.08, 11.23, 28.11], [3.07, 5.08, 28.22], [1.13, 6.11, 28.45], [2.14, 0.09, 28.53], [1.86, 2.08, 29.08], [0.98, 8.07, 29.18], [-0.2, 2.49, 29.22], [-1.29, 8.74, 29.49], [-0.02, 4.61, 29.67], [-1.03, 11.0, 29.54], [2.13, 4.1, 29.86], [3.72, 6.29, 29.79], [3.23, 11.8, 29.75], [0.96, 10.24, 29.71], [2.96, 4.64, 43.41], [3.05, 6.98, 43.52], [-1.29, 8.46, 43.52], [4.02, 7.72, 41.42], [-0.13, 6.93, 41.58], [3.98, 5.42, 41.58], [2.97, 4.64, 39.59], [3.0, 6.93, 39.58], [-1.22, 8.51, 39.59], [4.02, 7.72, 37.67], [-0.12, 6.94, 37.67], [3.98, 5.42, 37.67], [2.96, 4.64, 35.71], [3.0, 6.94, 35.71], [-1.24, 8.5, 35.71], [4.02, 7.68, 33.87], [-0.1, 7.05, 33.7], [3.92, 5.44, 33.62], [2.84, 4.5, 31.83], [3.18, 6.91, 31.23], [-1.25, 8.52, 31.23], [0.88, 7.72, 43.41], [0.98, 10.06, 43.52], [2.9, 11.54, 43.52], [1.94, 10.8, 41.42], [4.06, 10.02, 41.58], [1.9, 8.5, 41.58], [0.89, 7.72, 39.59], [0.92, 10.01, 39.58], [2.96, 11.59, 39.59], [1.95, 10.8, 37.67], [4.07, 10.02, 37.67], [1.9, 8.5, 37.67], [0.89, 7.72, 35.75], [0.92, 9.99, 35.75], [2.98, 11.59, 35.76], [1.95, 10.81, 33.97], [4.07, 9.98, 33.75], [1.92, 8.53, 33.71], [0.98, 7.79, 31.75], [1.09, 10.11, 31.46], [3.0, 11.6, 31.43], [-1.2, 10.8, 43.41], [0.95, 0.82, 43.52], [2.87, 2.3, 43.52], [1.91, 1.56, 41.42], [4.03, 0.77, 41.58], [-0.18, 11.58, 41.58], [-1.19, 10.8, 39.59], [0.89, 0.77, 39.58], [2.93, 2.35, 39.59], [1.91, 1.56, 37.67], [4.04, 0.78, 37.67], [-0.18, 11.58, 37.67], [-1.19, 10.79, 35.78], [0.9, 0.75, 35.76], [2.94, 2.35, 35.76], [1.92, 1.55, 33.93], [4.04, 0.73, 33.8], [-0.16, 11.54, 33.82], [-1.12, 10.77, 31.96], [0.95, 0.75, 31.97], [2.93, 2.15, 31.89], [5.04, 1.56, 43.41], [5.13, 3.9, 43.52], [0.79, 5.38, 43.52], [-0.17, 4.64, 41.42], [1.95, 3.85, 41.58], [-0.21, 2.34, 41.58], [5.05, 1.56, 39.59], [5.08, 3.85, 39.58], [0.85, 5.43, 39.59], [-0.16, 4.64, 37.67], [1.96, 3.86, 37.67], [-0.21, 2.34, 37.67], [5.06, 1.57, 35.76], [5.08, 3.87, 35.74], [0.84, 5.44, 35.72], [-0.19, 4.67, 33.87], [1.93, 3.84, 33.76], [-0.19, 2.35, 33.81], [5.09, 1.53, 32.0], [5.03, 3.84, 31.97], [0.84, 5.54, 32.01]], "relaxed_positions_A": [[3.67, 9.64, 6.97], [0.95, 8.27, 6.88], [2.18, 2.0, 6.96], [4.71, 3.44, 7.04], [-0.74, 9.04, 7.37], [0.42, 2.89, 7.28], [0.59, 5.06, 7.57], [-0.46, 11.16, 7.52], [3.73, 11.54, 7.89], [4.78, 5.36, 7.9], [4.37, 7.37, 8.13], [5.34, 1.2, 8.27], [3.49, 2.38, 8.4], [2.38, 8.5, 8.39], [3.14, 4.43, 8.91], [2.17, 10.65, 9.0], [-0.28, 9.27, 9.35], [0.87, 2.99, 9.39], [0.28, 11.24, 9.45], [1.27, 5.02, 9.49], [2.75, 0.88, 9.66], [1.62, 7.01, 9.77], [-0.71, 5.52, 10.0], [-1.67, 11.81, 9.96], [-1.08, 7.62, 10.33], [-0.09, 1.5, 10.33], [4.46, 2.65, 10.38], [3.34, 8.74, 10.51], [3.12, 10.68, 11.25], [4.15, 4.54, 11.33], [0.93, 11.01, 11.39], [2.02, 4.93, 11.38], [3.16, 1.24, 11.77], [2.18, 7.42, 11.78], [5.12, 0.47, 11.86], [1.1, 1.91, 11.92], [0.2, 8.1, 11.94], [4.07, 6.65, 11.98], [-1.62, 10.74, 12.87], [2.26, 9.26, 12.94], [3.39, 3.13, 12.96], [-0.63, 4.59, 12.99], [0.26, 9.95, 13.04], [1.32, 3.82, 13.05], [2.5, 0.22, 13.51], [1.54, 6.44, 13.51], [0.35, 0.5, 13.53], [-0.67, 6.66, 13.63], [-0.95, 8.62, 14.29], [-0.01, 2.4, 14.4], [4.53, 3.6, 14.57], [3.45, 9.77, 14.59], [4.11, 5.63, 14.86], [3.18, 11.92, 14.92], [0.84, 10.4, 15.01], [1.84, 4.17, 15.14], [3.28, 0.08, 15.38], [2.22, 6.19, 15.45], [3.66, 2.1, 15.69], [2.61, 8.19, 15.82], [0.27, 6.67, 15.91], [1.39, 0.65, 15.96], [0.0, 8.82, 16.24], [0.97, 2.67, 16.26], [5.51, 3.88, 16.43], [4.4, 9.98, 16.54], [4.12, 11.94, 17.2], [5.15, 5.78, 17.3], [1.92, 12.16, 17.32], [3.0, 6.05, 17.32], [4.18, 2.46, 17.77], [3.2, 8.65, 17.79], [-0.14, 1.69, 17.83], [2.11, 3.15, 17.86], [1.19, 9.34, 17.89], [-1.2, 7.86, 17.96], [-0.62, 11.95, 18.85], [3.26, 10.47, 18.92], [4.39, 4.34, 18.94], [0.37, 5.8, 18.97], [1.25, 11.16, 19.01], [2.32, 5.03, 19.03], [2.53, 7.65, 19.48], [3.5, 1.43, 19.48], [1.34, 1.71, 19.51], [0.33, 7.87, 19.61], [0.05, 9.82, 20.26], [0.99, 3.61, 20.37], [-0.74, 4.81, 20.55], [-1.82, 10.98, 20.57], [5.11, 6.84, 20.84], [-0.04, 0.81, 20.9], [1.84, 11.61, 20.98], [2.84, 5.38, 21.12], [4.28, 1.29, 21.36], [3.21, 7.4, 21.42], [4.65, 3.31, 21.66], [3.61, 9.4, 21.8], [1.27, 7.88, 21.88], [2.39, 1.86, 21.94], [1.0, 10.03, 22.21], [1.97, 3.88, 22.23], [0.24, 5.08, 22.4], [-0.87, 11.19, 22.52], [0.9, 0.83, 23.17], [-0.12, 6.99, 23.27], [4.96, 1.04, 23.29], [3.99, 7.26, 23.29], [5.17, 3.67, 23.75], [4.19, 9.86, 23.77], [0.86, 2.9, 23.81], [3.1, 4.36, 23.84], [2.19, 10.55, 23.86], [-0.2, 9.07, 23.93], [2.45, 0.82, 24.81], [4.26, 11.68, 24.87], [-0.89, 5.55, 24.94], [1.33, 7.01, 24.99], [4.31, 0.04, 24.96], [3.29, 6.23, 24.97], [3.54, 8.87, 25.46], [4.51, 2.66, 25.46], [2.35, 2.91, 25.47], [1.33, 9.07, 25.57], [1.05, 11.02, 26.26], [1.95, 4.78, 26.4], [0.24, 5.99, 26.55], [-0.79, 12.22, 26.48], [-0.13, 8.02, 26.99], [0.94, 2.0, 26.79], [4.89, 0.49, 26.94], [3.7, 6.65, 27.04], [5.27, 2.48, 27.33], [4.21, 8.59, 27.39], [5.33, 4.65, 27.69], [-1.64, 10.59, 27.64], [2.31, 9.06, 27.86], [3.36, 2.96, 27.88], [2.06, 11.24, 28.13], [3.08, 5.08, 28.22], [1.13, 6.13, 28.43], [2.14, 0.09, 28.53], [1.9, 2.08, 29.13], [1.01, 8.08, 29.22], [-0.18, 2.51, 29.19], [-1.26, 8.74, 29.45], [-0.01, 4.62, 29.67], [-1.03, 10.98, 29.55], [2.15, 4.12, 29.83], [3.77, 6.29, 29.75], [3.26, 11.77, 29.74], [0.97, 10.24, 29.77], [2.93, 4.63, 43.47], [3.02, 6.97, 43.58], [-1.32, 8.45, 43.58], [3.99, 7.71, 41.48], [-0.16, 6.92, 41.63], [3.95, 5.41, 41.64], [2.94, 4.63, 39.65], [2.97, 6.92, 39.64], [-1.25, 8.5, 39.64], [3.99, 7.71, 37.72], [-0.15, 6.93, 37.72], [3.95, 5.41, 37.72], [2.92, 4.62, 35.75], [2.99, 6.93, 35.75], [-1.26, 8.48, 35.76], [4.0, 7.68, 33.91], [-0.13, 7.05, 33.74], [3.89, 5.45, 33.63], [2.83, 4.52, 31.81], [3.2, 6.86, 31.22], [-1.25, 8.5, 31.22], [0.85, 7.71, 43.47], [0.95, 10.05, 43.58], [2.87, 11.53, 43.58], [1.91, 10.79, 41.48], [4.03, 10.0, 41.63], [1.87, 8.49, 41.64], [0.86, 7.71, 39.65], [0.89, 10.0, 39.64], [2.93, 11.58, 39.64], [1.92, 10.79, 37.72], [4.04, 10.01, 37.72], [1.87, 8.49, 37.72], [0.87, 7.71, 35.81], [0.9, 10.0, 35.77], [2.94, 11.57, 35.79], [1.93, 10.79, 33.97], [4.05, 9.97, 33.77], [1.92, 8.51, 33.75], [0.98, 7.79, 31.78], [1.09, 10.11, 31.53], [2.99, 11.64, 31.43], [-1.23, 10.79, 43.47], [0.92, 0.81, 43.58], [2.84, 2.29, 43.58], [1.88, 1.55, 41.48], [4.0, 0.76, 41.63], [-0.21, 11.57, 41.64], [-1.22, 10.79, 39.65], [0.86, 0.76, 39.64], [2.9, 2.34, 39.64], [1.88, 1.55, 37.72], [4.01, 0.77, 37.72], [-0.21, 11.57, 37.72], [-1.22, 10.78, 35.82], [0.87, 0.75, 35.79], [2.9, 2.32, 35.78], [1.88, 1.53, 33.93], [4.02, 0.72, 33.84], [-0.18, 11.52, 33.85], [-1.14, 10.74, 31.97], [0.89, 0.73, 31.99], [2.87, 2.15, 31.89], [5.01, 1.55, 43.47], [5.1, 3.89, 43.58], [0.76, 5.37, 43.58], [-0.2, 4.63, 41.48], [1.92, 3.84, 41.63], [-0.24, 2.33, 41.64], [5.02, 1.55, 39.65], [5.05, 3.84, 39.64], [0.82, 5.42, 39.64], [-0.19, 4.63, 37.72], [1.93, 3.85, 37.72], [-0.24, 2.33, 37.72], [5.02, 1.57, 35.82], [5.05, 3.88, 35.77], [0.81, 5.43, 35.77], [-0.22, 4.67, 33.88], [1.91, 3.83, 33.77], [-0.23, 2.34, 33.87], [5.04, 1.54, 32.02], [5.02, 3.84, 31.98], [0.82, 5.54, 32.04]], "largest_force_eV_per_A": 0.045}, "notes_on_the_results": {"warnings": ["The Fermi level has reached r²SCAN's own conduction band, whose carriers hold it back, so the barriers are less sure. The edges are read just behind the relaxed atoms.", "A negative barrier's size isn't reliable, since the edges were corrected after the charge had settled, and the k-mesh misses the band's extremum. It means that there is little or no barrier, and that the other is about the gap.", "The crystals have begun to react or mix, and the values include that. These atoms have lost at least half of their shortest bonds to their own crystal, and are bonded to the other: 1 O of In₄Sn₃O₁₂ (from In to Si)."]}, "run_times": ["structure search with the learned potential PET-MAD and D3 (236 atoms): 1,274 s on 16 vCPUs (AMD EPYC).", "r²SCAN+rVV10 potentials and edges of a bulk crystal in our DFT code (38 atoms): 14 s on 16 vCPUs (AMD EPYC).", "HSE06 band edges of a bulk crystal in our DFT code (38 atoms): 17 s on 60 vCPUs (AMD EPYC).", "r²SCAN+rVV10 relaxation of a slab in our DFT code, 3 runs (84 to 236 atoms): 53 to 793 s each on 16 vCPUs (AMD EPYC, Intel Xeon).", "r²SCAN+rVV10 single point of a slab in our DFT code, 2 runs (152 to 236 atoms): 247 to 735 s each on 60 vCPUs (Intel Xeon).", "r²SCAN+rVV10 single point of a slab in our DFT code (84 atoms): 55 s on 16 vCPUs (AMD EPYC)."]}